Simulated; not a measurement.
{"material": "P4/nmm ZrS(001) on P-3m1 PtS₂(0001)", "family": "metals on semiconductors and insulators", "design": {"substrate": "PtS2", "film": "ZrS", "fit": 1}, "method": "One abrupt interface between two stoichiometric slabs in vacuum, at 0 K, with the film strained to the substrate. Each crystal was relaxed beforehand in r²SCAN+rVV10 in VASP. The learned potential PET-MAD ranked its faces and endings, and with D3 chose the arrangement, and but for a ferromagnet set the film's thinning and inner displacements and each slab's far face, which DFT holds as they are. r²SCAN+rVV10 in our DFT code (PAW, 480 eV, dipole correction) relaxed up to 6 Å on each side of the interface, and the same atoms of each slab alone, for up to three pairs of endings. The values are those of the pair with the highest work of separation less what its two cuts cost in the potential. Band edges are those of the unstrained bulk crystals in HSE06, plus any spin–orbit shift from r²SCAN in VASP, lined up by the atoms' potentials in each slab's middle, and followed to the interface along any field there.", "check_against_measurements": {"summary": "The barriers were compared with published measurements on 249 pairs, whatever face was measured and with a pair's two barriers related by its measured gap, and were 0.45 eV off for electrons and 0.53 for holes (root mean square), with the largest misses on wide gaps. Their differences between two substrates under one metal beat predicting none, though for electrons only narrowly without the gaps of over 5 eV, but those between two metals on one substrate didn't: they were 0.44 eV off against 0.38, though 70% of those measured at 0.2 eV or more had the right sign. The works were compared with those of 62 pairs, mostly from liquid drops on ceramics or glass and then raised by 28% (the median by which the solid metals' calculated surface energies exceed their liquids' measured surface tensions), and were 0.76 J/m² too high on average, most of all on nitrides, SiC and diamond, and their differences were worse than predicting none (1.04 against 0.54 J/m²). The dipole is unchecked. Where two metals' barriers were calculated to differ by 0.65 eV or more, the measured difference was typically a third of that, so a ranking of metals is the calculation's, and may not hold in real contacts. The 25 electron barriers that were calculated at 0.6 eV or less, with 1.5 eV or more for holes, were 0.5 eV too low on average. About a fifth of the library was added after this comparison: most of its magnets, ordered alloys and semimetals, every crystal of over 24 atoms, and those with Pr, Nd or a noble gas. Eleven electron barriers with those metals, seven of them Cr's, were then 0.77 eV off, or 0.43 without Cr on BN, which was 2.2 eV too low. Three more were stopped unfinished.", "properties": {"electron barrier": {"bar": "missed, with an error in a change of substrate of 0.63 eV, against a bar of 0.40 and 1.31 for predicting no change", "least_change_taken_as_resolved": "0.65 eV"}, "hole barrier": {"bar": "missed, with an error in a change of substrate of 0.80 eV, against a bar of 0.40 and 1.71 for predicting no change", "least_change_taken_as_resolved": "0.8 eV"}}, "failed": {"a barrier's change between two metals on one substrate": "an error of 0.44 eV, against a bar of 0.40 and 0.38 for predicting no change", "work of separation": "an error in a change of 1.04 J/m², against a bar of 0.45 and 0.54 for predicting no change"}}, "known_limit": "Against measurements of liquid metals on crystals with a gap, this method's works of separation did worse than predicting no change. They are those of ideal, clean faces, and can be many times the measured ones, above all on diamond, SiC and nitrides.", "warnings": ["Nothing tests whether the two crystals would react, or whether this interface could be grown. Other faces, endings or oxygen contents can give very different values."], "substrate": {"formula": "PtS2", "space_group": "P-3m1", "lattice_lengths_A": [3.556, 3.556, 5.094], "face": "(0001)", "cells_in_the_ending": 1, "outer_planes_before_relaxing": "S, Pt at 1.2 Å, S at 2.5 Å", "hse06_gap_eV": 1.2, "spin_orbit_coupling_included": true, "bare_ionisation_energy_eV": 5.98, "bare_electron_affinity_eV": 4.78}, "film": {"formula": "ZrS", "space_group": "P4/nmm", "lattice_lengths_A": [3.592, 3.592, 5.526], "face": "(001)", "cells_in_the_ending": 1, "outer_planes_before_relaxing": "S, Zr at 0.6 Å, Zr at 2.7 Å", "bare_work_function_eV": 3.35}, "fit": "5 cells of ZrS(001) on 6 of PtS₂(0001), with [100] along [11-20], in 65.7 Å² and 150 atoms; the film is strained by +2.9% and −1.0% in the plane and −1.3% along its normal", "values": {"electron_barrier_eV": 0.39, "hole_barrier_eV": 0.81, "work_of_separation_J_per_m2": 0.6, "shortest_distance_across_A": 2.83, "interface_dipole_eV": -1.82}, "standard_errors": {}, "definitions": {"electron_barrier_eV": "The substrate's conduction edge less the Fermi level.", "hole_barrier_eV": "The Fermi level less the substrate's valence edge.", "work_of_separation_J_per_m2": "The energy to part the interface into two relaxed slabs, with the film still strained.", "shortest_distance_across_A": "The shortest distance between an atom of the substrate and one of the film.", "interface_dipole_eV": "How far joining raises the film's levels against the substrate's, from where a common vacuum level puts them."}, "search": ["the learned potential PET-MAD, with D3's dispersion, relaxed 32 placings, and has a work of separation of 0.59 J/m² for this one", "PtS₂ ends, before relaxing and in one cell of its face, in S, Pt at 1.2 Å, S at 2.5 Å", "ZrS ends, before relaxing and in one cell of its face, in S, Zr at 0.6 Å, Zr at 2.7 Å"], "other_endings": [], "bonding": "shortest distance across 2.83 Å (Zr–S, the film's atom first); contacts within 1.17 times their covalent radii and 0.7 Å of both atoms' shortest: Zr–S 4.6 per nm² at 2.83–2.92 Å", "structure": {"cell_A": [[3.556, 0.0, 0.0], [0.0, 18.478, 0.0], [0.0, 0.0, 53.76]], "symbols": "S Pt S S Pt S S Pt S S Pt S S Pt S S Pt S S Pt S S Pt S S Pt S S Pt S S Pt S S Pt S S Pt S S Pt S S Pt S S Pt S S Pt S S Pt S S Pt S S Pt S S Pt S S Pt S S Pt S S Pt S S Pt S S Pt S S Pt S S Pt S S Pt S S Pt S S Zr Zr S S Zr Zr S S Zr Zr S S Zr Zr S S Zr Zr S S Zr Zr S S Zr Zr S S Zr Zr S S Zr Zr S S Zr Zr S S Zr Zr S S Zr Zr S S Zr Zr S S Zr Zr S S Zr Zr S", "substrate_atoms": 90, "positions_from_the_learned_potential_A": [[1.77, 1.02, 6.96], [3.55, 18.47, 8.2], [3.55, 2.05, 9.41], [1.78, 1.03, 12.04], [0.0, 0.0, 13.27], [-0.0, 2.05, 14.49], [1.78, 1.03, 17.14], [0.0, 0.0, 18.36], [-0.0, 2.05, 19.59], [1.78, 1.03, 22.23], [0.0, 0.0, 23.45], [-0.0, 2.05, 24.68], [1.77, 1.12, 27.14], [3.55, 0.01, 28.27], [0.02, 1.9, 29.65], [3.55, 4.1, 6.96], [1.77, 3.07, 8.2], [1.77, 5.13, 9.41], [3.56, 4.11, 12.04], [1.78, 3.08, 13.27], [1.78, 5.13, 14.49], [3.56, 4.11, 17.14], [1.78, 3.08, 18.36], [1.78, 5.13, 19.59], [3.56, 4.11, 22.23], [1.78, 3.08, 23.45], [1.78, 5.13, 24.68], [3.56, 4.21, 27.48], [1.78, 3.04, 28.57], [1.73, 4.94, 30.06], [1.77, 7.18, 6.96], [3.55, 6.15, 8.2], [3.55, 8.21, 9.41], [1.78, 7.19, 12.04], [-0.0, 6.16, 13.27], [-0.0, 8.21, 14.49], [1.78, 7.19, 17.14], [-0.0, 6.16, 18.36], [-0.0, 8.21, 19.59], [1.78, 7.19, 22.23], [-0.0, 6.16, 23.45], [-0.0, 8.21, 24.68], [1.82, 7.23, 27.74], [0.03, 6.13, 28.92], [0.15, 8.18, 30.18], [3.55, 10.26, 6.96], [1.77, 9.23, 8.2], [1.77, 11.29, 9.41], [-0.0, 10.27, 12.04], [1.78, 9.24, 13.27], [1.78, 11.29, 14.49], [-0.0, 10.27, 17.14], [1.78, 9.24, 18.36], [1.78, 11.29, 19.59], [-0.0, 10.27, 22.23], [1.78, 9.24, 23.45], [1.78, 11.29, 24.68], [0.05, 10.25, 27.68], [1.84, 9.28, 28.96], [1.71, 11.49, 30.08], [1.77, 13.34, 6.96], [3.55, 12.31, 8.2], [3.55, 14.37, 9.41], [1.78, 13.35, 12.04], [-0.0, 12.32, 13.27], [-0.0, 14.37, 14.49], [1.78, 13.35, 17.14], [-0.0, 12.32, 18.36], [-0.0, 14.37, 19.59], [1.78, 13.35, 22.23], [-0.0, 12.32, 23.45], [-0.0, 14.37, 24.68], [1.77, 13.26, 27.37], [3.55, 12.4, 28.72], [0.03, 14.58, 29.65], [3.55, 16.42, 6.96], [1.77, 15.39, 8.2], [1.77, 17.45, 9.41], [3.56, 16.42, 12.04], [1.78, 15.4, 13.27], [1.78, 17.45, 14.49], [3.56, 16.42, 17.14], [1.78, 15.4, 18.36], [1.78, 17.45, 19.59], [3.56, 16.42, 22.23], [1.78, 15.4, 23.45], [1.78, 17.45, 24.68], [0.0, 16.41, 27.07], [1.78, 15.44, 28.33], [1.74, 17.5, 29.48], [1.2, 15.61, 46.8], [2.98, 13.76, 46.1], [1.2, 15.61, 44.14], [2.98, 13.77, 43.47], [1.2, 15.63, 41.17], [2.98, 13.78, 40.6], [1.2, 15.63, 38.5], [2.98, 13.78, 37.93], [1.21, 15.63, 35.63], [2.98, 13.79, 35.05], [1.21, 15.64, 32.98], [2.99, 13.78, 32.48], [1.2, 11.92, 46.8], [2.98, 10.07, 46.1], [1.2, 11.92, 44.14], [2.98, 10.07, 43.47], [1.2, 11.94, 41.17], [2.98, 10.09, 40.6], [1.2, 11.94, 38.5], [2.98, 10.09, 37.93], [1.2, 11.95, 35.56], [2.98, 10.09, 35.11], [1.24, 11.91, 32.86], [2.98, 10.07, 32.56], [1.2, 8.22, 46.8], [2.98, 6.37, 46.1], [1.2, 8.22, 44.14], [2.98, 6.38, 43.47], [1.2, 8.24, 41.17], [2.98, 6.39, 40.6], [1.2, 8.24, 38.5], [2.98, 6.39, 37.93], [1.2, 8.22, 35.58], [2.98, 6.35, 35.14], [1.14, 8.21, 32.91], [2.97, 6.36, 32.6], [1.2, 4.53, 46.8], [2.98, 2.68, 46.1], [1.2, 4.53, 44.14], [2.98, 2.68, 43.47], [1.2, 4.54, 41.17], [2.98, 2.7, 40.6], [1.2, 4.54, 38.5], [2.98, 2.7, 37.93], [1.2, 4.48, 35.56], [2.98, 2.63, 35.06], [1.23, 4.53, 32.87], [2.98, 2.65, 32.49], [1.2, 0.83, 46.8], [2.98, 17.46, 46.1], [1.2, 0.83, 44.14], [2.98, 17.46, 43.47], [1.2, 0.85, 41.17], [2.98, 17.48, 40.6], [1.2, 0.85, 38.5], [2.98, 17.48, 37.93], [1.21, 0.79, 35.64], [2.99, 17.44, 34.98], [1.21, 0.8, 33.0], [3.01, 17.46, 32.34]], "relaxed_positions_A": [[1.77, 1.02, 6.96], [3.55, 18.47, 8.2], [3.55, 2.05, 9.41], [1.78, 1.03, 12.04], [0.0, 0.0, 13.27], [0.0, 2.05, 14.49], [1.78, 1.03, 17.14], [0.0, 0.0, 18.36], [0.0, 2.05, 19.59], [1.78, 1.03, 22.23], [0.0, 0.0, 23.45], [0.0, 2.05, 24.68], [1.8, 1.13, 27.1], [3.57, 0.01, 28.23], [0.04, 1.88, 29.65], [3.55, 4.1, 6.96], [1.77, 3.07, 8.2], [1.77, 5.13, 9.41], [3.56, 4.11, 12.04], [1.78, 3.08, 13.27], [1.78, 5.13, 14.49], [3.56, 4.11, 17.14], [1.78, 3.08, 18.36], [1.78, 5.13, 19.59], [3.56, 4.11, 22.23], [1.78, 3.08, 23.45], [1.78, 5.13, 24.68], [3.56, 4.24, 27.51], [1.79, 3.05, 28.58], [1.74, 4.9, 30.12], [1.77, 7.18, 6.96], [3.55, 6.15, 8.2], [3.55, 8.21, 9.41], [1.78, 7.19, 12.04], [0.0, 6.16, 13.27], [0.0, 8.21, 14.49], [1.78, 7.19, 17.14], [0.0, 6.16, 18.36], [0.0, 8.21, 19.59], [1.78, 7.19, 22.23], [0.0, 6.16, 23.45], [0.0, 8.21, 24.68], [1.89, 7.23, 27.79], [0.07, 6.14, 28.97], [0.23, 8.17, 30.27], [3.55, 10.26, 6.96], [1.77, 9.23, 8.2], [1.77, 11.29, 9.41], [0.0, 10.27, 12.04], [1.78, 9.24, 13.27], [1.78, 11.29, 14.49], [0.0, 10.27, 17.14], [1.78, 9.24, 18.36], [1.78, 11.29, 19.59], [0.0, 10.27, 22.23], [1.78, 9.24, 23.45], [1.78, 11.29, 24.68], [0.04, 10.24, 27.72], [1.87, 9.27, 29.01], [1.71, 11.5, 30.1], [1.77, 13.34, 6.96], [3.55, 12.31, 8.2], [3.55, 14.37, 9.41], [1.78, 13.35, 12.04], [0.0, 12.32, 13.27], [0.0, 14.37, 14.49], [1.78, 13.35, 17.14], [0.0, 12.32, 18.36], [0.0, 14.37, 19.59], [1.78, 13.35, 22.23], [0.0, 12.32, 23.45], [0.0, 14.37, 24.68], [1.78, 13.24, 27.34], [3.56, 12.39, 28.72], [0.04, 14.59, 29.65], [3.55, 16.42, 6.96], [1.77, 15.39, 8.2], [1.77, 17.45, 9.41], [3.56, 16.42, 12.04], [1.78, 15.4, 13.27], [1.78, 17.45, 14.49], [3.56, 16.42, 17.14], [1.78, 15.4, 18.36], [1.78, 17.45, 19.59], [3.56, 16.42, 22.23], [1.78, 15.4, 23.45], [1.78, 17.45, 24.68], [0.01, 16.4, 27.02], [1.79, 15.43, 28.3], [1.78, 17.49, 29.45], [1.16, 15.58, 46.85], [2.94, 13.73, 46.15], [1.16, 15.58, 44.19], [2.94, 13.73, 43.52], [1.16, 15.59, 41.22], [2.94, 13.75, 40.65], [1.16, 15.59, 38.55], [2.94, 13.75, 37.98], [1.15, 15.6, 35.69], [2.93, 13.75, 35.14], [1.17, 15.6, 33.08], [2.95, 13.77, 32.54], [1.16, 11.88, 46.85], [2.94, 10.03, 46.15], [1.16, 11.88, 44.19], [2.94, 10.03, 43.52], [1.16, 11.9, 41.22], [2.94, 10.05, 40.65], [1.16, 11.9, 38.55], [2.94, 10.05, 37.98], [1.16, 11.91, 35.64], [2.95, 10.06, 35.13], [1.19, 11.89, 32.94], [2.92, 10.05, 32.59], [1.16, 8.18, 46.85], [2.94, 6.34, 46.15], [1.16, 8.18, 44.19], [2.94, 6.34, 43.52], [1.16, 8.2, 41.22], [2.94, 6.36, 40.65], [1.16, 8.2, 38.55], [2.94, 6.35, 37.98], [1.17, 8.21, 35.67], [2.94, 6.37, 35.16], [1.07, 8.2, 32.97], [2.91, 6.35, 32.62], [1.16, 4.49, 46.85], [2.94, 2.64, 46.15], [1.16, 4.49, 44.19], [2.94, 2.64, 43.52], [1.16, 4.51, 41.22], [2.94, 2.66, 40.65], [1.16, 4.51, 38.55], [2.94, 2.66, 37.98], [1.16, 4.51, 35.65], [2.93, 2.67, 35.14], [1.18, 4.51, 32.95], [2.94, 2.63, 32.56], [1.16, 0.79, 46.85], [2.94, 17.42, 46.15], [1.16, 0.79, 44.19], [2.94, 17.42, 43.52], [1.16, 0.81, 41.22], [2.94, 17.44, 40.65], [1.16, 0.81, 38.55], [2.94, 17.44, 37.98], [1.15, 0.81, 35.69], [2.93, 17.44, 35.14], [1.16, 0.8, 33.08], [2.95, 17.44, 32.49]], "largest_force_eV_per_A": 0.071}, "run_times": ["structure search with the learned potential PET-MAD and D3 (150 atoms): 245 s on 16 vCPUs (AMD EPYC).", "r²SCAN+rVV10 potentials and edges of a bulk crystal in our DFT code (3 atoms): 4 s on 16 vCPUs (AMD EPYC).", "HSE06 band edges of a bulk crystal in our DFT code (3 atoms): 6 s on 16 vCPUs (Intel Xeon).", "r²SCAN+rVV10 relaxation of a slab in our DFT code, 3 runs (60 to 150 atoms): 69 to 1,257 s each on 16 vCPUs (AMD EPYC).", "r²SCAN+rVV10 single point of a slab in our DFT code, 3 runs (60 to 150 atoms): 64 to 774 s each on 16 vCPUs (AMD EPYC, Intel Xeon)."]}